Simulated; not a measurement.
{"material": "amorphous Ge₁₆Te₈₄", "family": "chalcogenide glasses", "design": {"Ge": 16, "As": 0, "Sb": 0, "Si": 0, "Ga": 0, "chalcogens": {"Te": 100}}, "nominal_atomic_percent": {"Ge": 16, "Te": 84.0}, "method": "One small cell of this glass, which a learned potential quenched from the melt. r²SCAN-D3 in the DFT code relaxed the atoms without spin, in a cell whose volume the potential had set, and HSE06 was run on the result. A gap lies between a cell's highest filled and lowest empty levels at Γ. The gap without tail states leaves about four orbitals per hundred atoms out of each band. The formation energy is from the elements' crystals, with no correction. The quench is many orders of magnitude faster than any real melt's, and the glass has no hydrogen or pores, so a deposited film may be denser or lighter. This composition may crystallise or unmix when it is really melted. In tests r²SCAN-D3 lowered the potential's resting cells by 20 to 75 meV/atom, so the potential's structures are approximate.", "check_against_measurements": "None of these values has been checked against measurements.", "atoms_in_the_cell": {"Ge": 13, "Te": 68}, "shows_crystalline_order": false, "formation_energy_ev_per_atom": 0.084, "r2scan_gap_ev": 0.328, "r2scan_gap_without_tail_states_ev": 0.811, "hse06_gap_ev": 0.419, "hse06_gap_without_tail_states_ev": 1.153, "relaxation": {"converged": true, "steps": 31, "energy_change_ev": -3.63, "largest_force_left_ev_per_angstrom": 0.056}, "structure_from_the_learned_potential": {"cubic_cell_side_angstrom": 14.3, "positions_angstrom": {"Ge": [[1.483, 6.169, 0.628], [6.056, 7.861, 12.558], [1.556, 3.636, 0.791], [8.411, 10.707, 1.687], [12.382, 11.71, 11.377], [12.822, 6.78, 4.838], [9.981, 11.569, 8.553], [6.417, 6.558, 8.845], [4.349, 6.141, 12.158], [2.675, 9.553, 13.177], [0.938, 4.316, 6.406], [9.621, 4.97, 10.36], [2.076, 1.52, 2.07]], "Te": [[6.348, 10.213, 3.203], [2.934, 7.627, 2.235], [7.564, 4.277, 4.77], [1.862, 12.882, 7.838], [1.883, 10.027, 1.313], [0.477, 1.249, 4.1], [12.16, 10.757, 7.364], [10.41, 1.233, 12.939], [12.534, 11.952, 13.967], [1.646, 10.164, 7.142], [13.859, 9.643, 10.753], [6.43, 12.127, 10.473], [4.861, 1.679, 10.264], [13.45, 0.285, 14.191], [4.317, 13.544, 11.542], [8.369, 5.009, 8.049], [9.451, 0.216, 1.054], [2.202, 1.843, 8.991], [5.179, 13.095, 2.342], [1.718, 11.236, 11.421], [7.807, 12.584, 14.244], [10.872, 1.515, 4.133], [9.83, 14.174, 8.673], [0.862, 6.497, 7.845], [5.178, 7.857, 6.917], [7.261, 7.711, 4.139], [12.039, 9.457, 2.219], [4.573, 1.7, 2.783], [3.241, 12.134, 4.073], [4.482, 5.081, 9.795], [13.779, 9.185, 4.356], [9.934, 10.89, 11.053], [9.249, 8.524, 6.02], [3.433, 3.536, 6.24], [7.099, 6.966, 0.492], [12.33, 13.213, 6.111], [13.224, 5.057, 11.094], [7.036, 13.932, 8.385], [2.766, 2.827, 12.912], [11.443, 3.058, 10.275], [7.612, 8.185, 10.512], [12.471, 6.801, 7.422], [9.281, 8.632, 0.324], [7.819, 1.76, 11.794], [0.038, 4.819, 4.008], [4.173, 13.369, 6.392], [1.866, 7.059, 12.376], [0.754, 0.932, 11.232], [4.76, 4.432, 14.103], [11.226, 6.968, 10.992], [13.263, 3.553, 0.339], [7.928, 10.681, 7.224], [3.911, 4.451, 3.649], [1.733, 13.704, 0.604], [12.96, 13.836, 9.898], [11.142, 3.003, 6.433], [3.766, 9.375, 8.758], [10.412, 6.242, 3.927], [13.759, 2.407, 7.478], [7.94, 4.46, 12.311], [7.687, 3.483, 2.101], [14.099, 12.828, 3.993], [10.36, 11.474, 3.247], [5.208, 10.212, 13.209], [13.191, 6.411, 0.849], [8.563, 14.254, 4.536], [6.928, 1.76, 5.887], [10.203, 4.561, 1.675]]}}, "structure_relaxed_by_dft": {"cubic_cell_side_angstrom": 14.3, "positions_angstrom": {"Ge": [[1.976, 5.929, 0.639], [6.094, 7.954, 12.563], [1.393, 3.439, 0.585], [8.268, 10.852, 1.679], [12.097, 11.676, 11.551], [12.797, 6.556, 4.516], [9.946, 11.444, 8.606], [6.475, 6.718, 8.77], [4.546, 6.11, 12.152], [2.407, 9.479, 13.175], [1.09, 4.379, 6.311], [9.558, 5.037, 10.901], [1.945, 1.494, 2.153]], "Te": [[6.381, 10.084, 3.31], [3.189, 7.769, 2.055], [8.431, 4.54, 5.2], [2.105, 12.893, 8.166], [1.224, 9.519, 1.298], [0.325, 1.046, 4.215], [12.092, 10.427, 7.556], [10.36, 0.921, 13.002], [12.886, 12.043, 14.033], [1.803, 10.259, 7.26], [13.478, 9.505, 10.953], [5.759, 11.829, 10.021], [5.007, 1.667, 10.243], [13.49, 0.431, 13.934], [4.639, 13.75, 11.76], [8.6, 5.268, 8.383], [8.628, 0.614, 0.81], [2.485, 1.807, 8.993], [4.386, 12.779, 2.158], [1.511, 10.931, 11.202], [7.235, 12.679, 0.099], [11.014, 1.034, 4.367], [10.18, 14.057, 8.582], [0.707, 6.67, 7.533], [5.267, 7.934, 6.772], [7.553, 7.793, 4.446], [11.553, 9.349, 2.334], [4.487, 1.776, 2.838], [3.308, 11.761, 4.549], [4.534, 5.203, 9.732], [13.69, 9.104, 4.214], [9.581, 11.14, 11.199], [9.744, 8.811, 5.93], [3.64, 3.782, 6.346], [7.299, 6.907, 0.357], [12.092, 13.076, 6.069], [12.97, 5.603, 10.445], [6.61, 13.447, 8.022], [2.783, 2.64, 12.831], [11.411, 3.241, 10.471], [7.559, 8.356, 10.499], [12.248, 6.351, 7.113], [9.264, 8.955, 0.126], [8.466, 1.672, 11.02], [0.301, 4.766, 3.841], [3.596, 14.008, 6.087], [2.07, 6.915, 12.381], [0.745, 1.22, 11.411], [4.87, 4.712, 0.0], [11.078, 6.891, 11.984], [13.216, 4.047, 14.289], [7.997, 10.858, 7.011], [4.239, 4.424, 3.697], [1.979, 13.542, 0.838], [12.657, 13.716, 9.958], [11.495, 3.293, 6.142], [3.313, 8.531, 8.814], [10.789, 6.376, 2.772], [13.811, 2.651, 7.561], [7.751, 3.961, 12.432], [7.906, 3.844, 2.588], [14.1, 12.551, 4.126], [10.268, 11.77, 3.083], [4.925, 10.189, 13.217], [13.708, 6.778, 0.549], [8.255, 0.42, 4.728], [7.65, 2.193, 6.692], [10.624, 3.65, 1.884]]}}, "run_times": ["a learned potential's quench at 0.5 K/ps in LAMMPS, 4 melts to a run, 4 runs (400 atoms): 5,441 to 5,759 s each on 4 vCPUs (AMD EPYC).", "a learned potential's quench of 6 small cells in LAMMPS (81 atoms): 157 s on 4 vCPUs (AMD EPYC).", "r²SCAN-D3 relaxation, 6 runs (81 atoms): 146 to 478 s each on 16 vCPUs (AMD EPYC, Intel Xeon).", "r²SCAN-D3 single point, 6 runs (81 atoms): 10 to 16 s each on 16 vCPUs (AMD EPYC, Intel Xeon).", "HSE06 single point, 6 runs (81 atoms): 30 to 49 s each on 16 vCPUs (AMD EPYC, Intel Xeon)."]}